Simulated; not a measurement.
{"formula": "Bi(SO4)(OH)", "space_group": "P2_1/c", "property": "orbital make-up of the electronic states", "method": {"name": "r²SCAN, with Löwdin's projections of the states", "program": "our DFT code", "known_error": "In our tests on 61 crystals, our DFT code and VASP agreed within 0.05 eV on a centre and 1 point on a share nine times in ten, but another choice of orbitals often changes a share by 10 to 60% of itself, and typically moves a centre by 0.1 eV, or by 0.3 for an early metal's d and 0.7 for a metal's p."}, "notes": ["Our DFT code projects the states on free atoms' orbitals, made orthogonal by Löwdin's method, and our own script averages over energy, so counts and shares are approximate.", "A shell's centre is the mean energy of the middle 80% of its filled states, over all its element's atoms, and its marks are the means around their 10% and 90% points. Its count includes its share of the bonds, so a formally empty shell has one too.", "What a shell has below the lowest energy that is counted, as in the 2s bands of N, O and F, is left out, so its count can be short.", "Energies are from the valence-band top, and states are counted down to −12 eV, or −17 for Bi 6s. A shell may have gaps between its marks, so its centre is a mean and needn't be a level. Weight in a distant band can pull a mark far out, and the centre too.", "The shares of the highest filled and the lowest empty state are means over any states that are degenerate with them. Those within 0.3 eV can differ, since a flatter band nearby can outweigh that state.", "The rest of the states lies in shells that aren't named, such as most elements' outer s, or in no orbital, as between the atoms.", "These states are calculated without spin–orbit coupling, which would split Bi 6p.", "The remaining notes are on the crystal's structure and ground state.", "With spin–orbit coupling a gap in r²SCAN is usually too narrow, so it needn't be nearer the real one than the gap without."], "values": {"filled_shells": {"Bi 6s": {"electrons_per_atom": 1.9, "centre_eV": -8.05, "lower_mark_eV": -10.6, "upper_mark_eV": -1.3}, "Bi 6p": {"electrons_per_atom": 1.2, "centre_eV": -4.49, "lower_mark_eV": -8.1, "upper_mark_eV": -1.4}, "H 1s": {"electrons_per_atom": 0.3, "centre_eV": -5.63, "lower_mark_eV": -7.8, "upper_mark_eV": -4.0}, "S 3p": {"electrons_per_atom": 1.2, "centre_eV": -6.23, "lower_mark_eV": -7.3, "upper_mark_eV": -3.6}, "O 2p": {"electrons_per_atom": 4.9, "centre_eV": -3.04, "lower_mark_eV": -7.2, "upper_mark_eV": -0.6}}, "shares_within_0.3_eV_of_the_valence_band_top_percent": {"O 2p": 85, "Bi 6s": 11, "Bi 6p": 2, "the rest": 2}, "shares_within_0.3_eV_of_the_conduction_band_bottom_percent": {"Bi 6p": 67, "O 2p": 8, "S 3p": 3, "H 1s": 1, "Bi 6s": 1, "the rest": 21}, "shares_of_the_highest_filled_state_percent": {"O 2p": 84, "Bi 6s": 12, "Bi 6p": 3, "the rest": 1}, "shares_of_the_lowest_empty_state_percent": {"Bi 6p": 67, "O 2p": 7, "S 3p": 3, "H 1s": 1, "the rest": 22}}, "structure": {"cell": {"a": 4.672, "b": 12.466, "c": 6.929, "beta": 112.6}, "sites": [["Bi", "4e", 0.1282, 0.0645, 0.305], ["H", "4e", 0.1804, 0.6546, 0.968], ["S", "4e", 0.4027, 0.1448, 0.8736], ["O", "4e", 0.1959, 0.5845, 0.0333], ["O", "4e", 0.2103, 0.0623, 0.9299], ["O", "4e", 0.2148, 0.242, 0.8046], ["O", "4e", 0.3149, 0.6671, 0.4421], ["O", "4e", 0.4802, 0.1016, 0.7009]], "relaxed_in": "r²SCAN", "starting_structure": "a guess, made by putting other elements into another crystal's structure, and relaxing or resizing it with learned potentials"}, "ground_state": {"method": "r²SCAN", "program": "our DFT code", "energy_above_hull_meV_per_atom": 0, "magnetic_order": "none"}, "notes_on_the_results": {"notes": ["The remaining notes are on the crystal's structure and ground state.", "Without spin–orbit coupling, a wide gap in r²SCAN of an oxide of Bi is typically within about 10% of the measured edge of absorption."]}, "run_times": {"this_property": ["Our DFT code, r²SCAN single point with density of states (32 atoms, 72 k-points, 585-point k-mesh for the density of states): 2.7 min on 16 vCPUs (Intel Xeon)."]}}